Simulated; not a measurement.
{"material": "I4/mcm Hf₂Si(211) on P-6m2 InSe(0001)", "family": "metals on semiconductors and insulators", "design": {"substrate": "InSe P-6m2", "film": "Hf2Si", "fit": 1}, "method": "One abrupt interface between two stoichiometric slabs in vacuum, at 0 K, with the film strained to the substrate. Indices are on the axes of each space group's standard setting. Each crystal was relaxed beforehand in r²SCAN+rVV10 in VASP. The learned potential PET-MAD ranked its faces and endings, and with D3 chose the arrangement, and but for magnetic metals and some other magnets set the film's thinning and inner displacements and each slab's far face, which DFT holds as they are. r²SCAN+rVV10 in our DFT code (PAW, 480 eV, dipole correction) relaxed up to 6 Å on each side of the interface, and the same atoms of each slab alone, for up to three pairs of endings. The values are those of the pair with the highest work of separation less the cost of its two cuts, which is the potential's less what the bare slabs gain in DFT. Band edges are those of the unstrained bulk crystals in HSE06, plus any spin–orbit shift from r²SCAN in VASP, lined up by the atoms' potentials in each slab's middle, and followed to the interface along any field there.", "check_against_measurements": {"summary": "The barriers were compared with published measurements on 249 pairs, whatever face was measured and with a pair's two barriers related by its measured gap, and were 0.45 eV off for electrons and 0.53 for holes (root mean square), with the largest misses on wide gaps. Their differences between two substrates under one metal beat predicting none, though for electrons only narrowly without the gaps of over 5 eV, but those between two metals on one substrate didn't: they were 0.44 eV off against 0.38, though 70% of those measured at 0.2 eV or more had the right sign. The works were compared with those of 62 pairs, mostly from liquid drops on ceramics or glass and then raised by 28% (the median by which the solid metals' calculated surface energies exceed their liquids' measured surface tensions), and were 0.76 J/m² too high on average, most of all on nitrides, SiC and diamond, and their differences were worse than predicting none (1.04 against 0.54 J/m²). The dipole is unchecked. Where two metals' barriers were calculated to differ by 0.65 eV or more, the measured difference was typically a third of that, so a ranking of metals is the calculation's, and may not hold in real contacts. The 25 electron barriers that were calculated at 0.6 eV or less, with 1.5 eV or more for holes, were 0.5 eV too low on average. About a fifth of the library was added after this comparison: most of its magnets, ordered alloys and semimetals, every crystal of over 24 atoms, and those with Pr, Nd or a noble gas. Eleven electron barriers with those metals, seven of them Cr's, were then 0.77 eV off, or 0.43 without Cr on BN, which was 2.2 eV too low. Three more were stopped unfinished.", "properties": {"electron barrier": {"bar": "missed, with an error in a change of substrate of 0.63 eV, against a bar of 0.40 and 1.31 for predicting no change", "least_change_taken_as_resolved": "0.65 eV"}, "hole barrier": {"bar": "missed, with an error in a change of substrate of 0.80 eV, against a bar of 0.40 and 1.71 for predicting no change", "least_change_taken_as_resolved": "0.8 eV"}}, "failed": {"a barrier's change between two metals on one substrate": "an error of 0.44 eV, against a bar of 0.40 and 0.38 for predicting no change", "work of separation": "an error in a change of 1.04 J/m², against a bar of 0.45 and 0.54 for predicting no change"}}, "known_limit": "Against measurements of liquid metals on crystals with a gap, this method's works of separation did worse than predicting no change. They are those of ideal, clean faces, and can be many times the measured ones, above all on diamond, SiC and nitrides.", "warnings": ["Nothing tests how far the two crystals would react in time, or whether this interface could be grown. Other faces, endings or oxygen contents can give very different values."], "caution": "Some of these results are doubtful; see the notes after them.", "substrate": {"formula": "InSe", "space_group": "P-6m2", "lattice_lengths_A": [4.026, 4.026, 16.891], "face": "(0001)", "cells_in_the_ending": 1, "outer_planes_before_relaxing": "Se, In at 1.3 Å", "on_the_relaxed_bare_face": "each element's outermost atom lies at a depth of 0.0 Å for Se and 1.3 Å for In", "hse06_gap_eV": 1.1, "r2scan_rvv10_gap_without_spin_orbit_coupling_eV": 0.79, "spin_orbit_coupling_included": true, "bare_ionisation_energy_eV": 5.66, "bare_electron_affinity_eV": 4.56}, "film": {"formula": "Hf2Si", "space_group": "I4/mcm", "lattice_lengths_A": [6.538, 6.538, 5.157], "face": "(211)", "cells_in_the_ending": 1, "outer_planes_before_relaxing": "HfSi, Hf₂ at 0.6 Å, HfSi at 1.2 Å, HfSi at 2.7 Å", "on_the_relaxed_bare_face": "each element's outermost atom lies at a depth of 0.0 Å for Si and 0.4 Å for Hf", "note": "The lattice lengths are the unstrained crystal's, and the bare levels the strained film's.", "bare_work_function_eV": 4.22}, "fit": "2 cells of Hf₂Si(211) on 6 of InSe(0001), with [01-1] along [11-20], in 84.2 Å² and 156 atoms; the film is strained by +0.6% and −3.4% in the plane and +0.8% along its normal", "values": {"electron_barrier_eV": 0.6, "hole_barrier_eV": 0.5, "work_of_separation_J_per_m2": 1.35, "shortest_distance_across_A": 2.43, "interface_dipole_eV": -0.94}, "standard_errors": {}, "definitions": {"electron_barrier_eV": "The substrate's conduction edge less the Fermi level.", "hole_barrier_eV": "The Fermi level less the substrate's valence edge.", "work_of_separation_J_per_m2": "The energy to part the interface into two relaxed slabs, with the film still strained.", "shortest_distance_across_A": "The shortest distance between an atom of the substrate and one of the film.", "interface_dipole_eV": "How far joining raises the film's levels against the substrate's, from where a common vacuum level puts them."}, "search": ["the learned potential PET-MAD, with D3's dispersion, relaxed 32 placings, and has a work of separation of 1.49 J/m² for this one", "InSe ends, before relaxing and in one cell of its face, in Se, In at 1.3 Å", "Hf₂Si ends, before relaxing and in one cell of its face, in HfSi, Hf₂ at 0.6 Å, HfSi at 1.2 Å, HfSi at 2.7 Å"], "other_endings": [], "bonding": "shortest distance across 2.43 Å (Si–Se, the film's atom first); contacts within 1.17 times their covalent radii and 0.7 Å of both atoms' shortest: Si–Se 2.4 per nm² at 2.43–2.64 Å, Hf–Se 16.6 per nm² at 2.58–3.13 Å, Si–In 1.2 per nm² at 2.78 Å, Hf–In 1.2 per nm² at 3.22 Å", "structure": {"cell_A": [[-8.052, 0.0, 0.0], [2.013, -10.46, 0.0], [0.0, 0.0, 57.6]], "symbols": "Se In In Se Se In In Se Se In In Se Se In In Se Se In In Se Se In In Se Se In In Se Se In In Se Se In In Se Se In In Se Se In In Se Se In In Se Se In In Se Se In In Se Se In In Se Se In In Se Se In In Se Se In In Se Se In In Se Se In In Se Se In In Se Se In In Se Se In In Se Se In In Se Si Hf Hf Hf Hf Si Si Hf Hf Hf Hf Si Si Hf Hf Hf Hf Si Si Hf Hf Hf Hf Si Si Hf Hf Hf Hf Si Si Hf Hf Hf Hf Si Si Hf Hf Hf Hf Si Si Hf Hf Hf Hf Si Si Hf Hf Hf Hf Si Si Hf Hf Hf Hf Si", "substrate_atoms": 96, "positions_from_the_learned_potential_A": [[-4.02, -6.97, 6.87], [-4.02, -4.64, 8.14], [-4.03, -4.65, 10.93], [-4.03, -6.97, 12.2], [-2.01, -5.81, 15.32], [-4.03, -6.97, 16.59], [-4.03, -6.97, 19.38], [-2.01, -5.81, 20.65], [-4.03, -6.97, 23.77], [-4.03, -4.65, 25.04], [-4.03, -4.65, 27.82], [-4.03, -6.97, 29.09], [-2.01, -5.81, 32.21], [-4.04, -6.95, 33.56], [-3.68, -6.27, 36.5], [-1.36, -4.1, 38.11], [-6.03, -3.48, 6.87], [-6.03, -1.16, 8.14], [-6.04, -1.16, 10.93], [-6.04, -3.49, 12.2], [-4.03, -2.32, 15.32], [-6.04, -3.49, 16.59], [-6.04, -3.49, 19.38], [-4.03, -2.32, 20.65], [-6.04, -3.49, 23.77], [-6.04, -1.16, 25.04], [-6.04, -1.16, 27.82], [-6.04, -3.49, 29.09], [-4.03, -2.32, 32.21], [-6.08, -3.49, 33.68], [-6.35, -3.01, 36.85], [-3.82, -1.87, 37.32], [0.0, -6.97, 6.87], [0.0, -4.64, 8.14], [-0.0, -4.65, 10.93], [-0.0, -6.97, 12.2], [-6.04, -5.81, 15.32], [-0.0, -6.97, 16.59], [-0.0, -6.97, 19.38], [-6.04, -5.81, 20.65], [-0.0, -6.97, 23.77], [-0.0, -4.65, 25.04], [-0.0, -4.65, 27.82], [-0.0, -6.97, 29.09], [-6.04, -5.81, 32.21], [0.06, -6.99, 33.48], [-0.99, -5.47, 35.65], [-6.25, -5.85, 37.31], [-2.01, -3.48, 6.87], [-2.01, -1.16, 8.14], [-2.01, -1.16, 10.93], [-2.01, -3.49, 12.2], [-0.0, -2.32, 15.32], [-2.01, -3.49, 16.59], [-2.01, -3.49, 19.38], [-0.0, -2.32, 20.65], [-2.01, -3.49, 23.77], [-2.01, -1.16, 25.04], [-2.01, -1.16, 27.82], [-2.01, -3.49, 29.09], [-0.0, -2.32, 32.21], [-2.01, -3.5, 33.49], [-0.85, -1.89, 35.73], [-0.62, -0.1, 38.1], [-2.01, -10.45, 6.87], [-2.01, -8.13, 8.14], [-2.01, -8.14, 10.93], [-4.03, 0.0, 12.2], [-0.0, -9.3, 15.32], [-4.03, 0.0, 16.59], [-4.03, 0.0, 19.38], [-0.0, -9.3, 20.65], [-4.03, 0.0, 23.77], [-2.01, -8.14, 25.04], [-2.01, -8.14, 27.82], [-4.03, 0.0, 29.09], [-0.0, -9.3, 32.21], [-4.02, -0.01, 33.36], [-1.91, -9.96, 36.07], [-0.71, -7.94, 37.33], [-6.03, -10.45, 6.87], [-6.03, -8.13, 8.14], [-6.04, -8.14, 10.93], [0.0, 0.0, 12.2], [-4.03, -9.3, 15.32], [0.0, 0.0, 16.59], [0.0, 0.0, 19.38], [-4.03, -9.3, 20.65], [0.0, 0.0, 23.77], [-6.04, -8.14, 25.04], [-6.04, -8.14, 27.82], [0.0, 0.0, 29.09], [-4.03, -9.3, 32.21], [-0.01, -0.03, 33.5], [-6.31, -8.44, 35.7], [-3.95, -8.86, 37.37], [-3.75, -4.3, 50.73], [0.22, -2.24, 50.37], [-1.23, -5.16, 50.08], [-4.75, -1.72, 50.0], [-6.22, -4.59, 49.63], [-2.28, -2.68, 49.49], [0.29, -6.31, 48.12], [-3.74, -4.39, 47.89], [-6.27, -2.03, 47.57], [-0.7, -3.78, 47.45], [-3.2, -1.46, 47.12], [-6.25, -4.74, 46.85], [-4.72, -3.17, 45.57], [0.3, -6.46, 45.34], [-2.22, -4.1, 45.0], [-4.69, -5.87, 44.86], [-7.21, -3.52, 44.53], [-3.2, -1.58, 44.3], [-0.66, -5.25, 43.02], [-4.72, -3.3, 42.77], [-6.21, -6.18, 42.42], [-1.64, -2.72, 42.3], [-3.16, -5.58, 41.97], [-7.19, -3.66, 41.71], [-5.63, -2.03, 40.43], [-0.67, -5.42, 40.3], [-3.17, -3.0, 39.81], [-5.69, -4.74, 39.67], [0.0, -2.39, 39.46], [-3.19, -5.71, 39.22], [-2.75, -9.53, 50.73], [1.23, -7.47, 50.37], [-0.22, -10.39, 50.08], [-3.74, -6.95, 50.0], [-5.22, -9.82, 49.63], [-1.27, -7.91, 49.49], [-0.72, -1.08, 48.12], [-2.73, -9.62, 47.89], [-5.26, -7.26, 47.57], [0.31, -9.01, 47.45], [-2.2, -6.68, 47.12], [-5.24, -9.97, 46.85], [-3.71, -8.4, 45.57], [-0.71, -1.23, 45.34], [-1.21, -9.33, 45.0], [-5.7, -0.64, 44.86], [-6.2, -8.75, 44.53], [-2.19, -6.81, 44.3], [-1.67, -0.0, 43.06], [-3.71, -8.52, 42.77], [-7.22, -0.94, 42.42], [-0.66, -7.96, 42.24], [-4.19, -0.38, 42.05], [-6.19, -8.88, 41.73], [-4.64, -7.29, 40.44], [-1.76, -0.16, 40.41], [-2.15, -8.2, 39.61], [-4.65, -9.96, 39.74], [0.99, -7.71, 39.36], [-4.16, -0.46, 39.27]], "relaxed_positions_A": [[-4.02, -6.97, 6.87], [-4.02, -4.64, 8.14], [-4.03, -4.65, 10.93], [-4.03, -6.97, 12.2], [-2.01, -5.81, 15.32], [-4.03, -6.97, 16.59], [-4.03, -6.97, 19.38], [-2.01, -5.81, 20.65], [-4.03, -6.97, 23.77], [-4.03, -4.65, 25.04], [-4.03, -4.65, 27.82], [-4.03, -6.97, 29.09], [-2.01, -5.81, 32.21], [-4.04, -6.96, 33.58], [-3.61, -6.17, 36.54], [-1.41, -4.07, 38.12], [-6.03, -3.48, 6.87], [-6.03, -1.16, 8.14], [-6.04, -1.16, 10.93], [-6.04, -3.49, 12.2], [-4.03, -2.32, 15.32], [-6.04, -3.49, 16.59], [-6.04, -3.49, 19.38], [-4.03, -2.32, 20.65], [-6.04, -3.49, 23.77], [-6.04, -1.16, 25.04], [-6.04, -1.16, 27.82], [-6.04, -3.49, 29.09], [-4.03, -2.32, 32.21], [-6.06, -3.48, 33.68], [-6.42, -2.97, 36.76], [-3.89, -1.83, 37.35], [0.0, -6.97, 6.87], [0.0, -4.64, 8.14], [0.0, -4.65, 10.93], [0.0, -6.97, 12.2], [-6.04, -5.81, 15.32], [0.0, -6.97, 16.59], [0.0, -6.97, 19.38], [-6.04, -5.81, 20.65], [0.0, -6.97, 23.77], [0.0, -4.65, 25.04], [0.0, -4.65, 27.82], [0.0, -6.97, 29.09], [-6.04, -5.81, 32.21], [0.04, -6.98, 33.42], [-0.76, -5.56, 35.78], [-6.3, -5.83, 37.3], [-2.01, -3.48, 6.87], [-2.01, -1.16, 8.14], [-2.01, -1.16, 10.93], [-2.01, -3.49, 12.2], [0.0, -2.32, 15.32], [-2.01, -3.49, 16.59], [-2.01, -3.49, 19.38], [0.0, -2.32, 20.65], [-2.01, -3.49, 23.77], [-2.01, -1.16, 25.04], [-2.01, -1.16, 27.82], [-2.01, -3.49, 29.09], [0.0, -2.32, 32.21], [-1.99, -3.49, 33.52], [-1.08, -1.83, 35.82], [-0.63, -0.07, 38.13], [-2.01, -10.45, 6.87], [-2.01, -8.13, 8.14], [-2.01, -8.14, 10.93], [-4.03, 0.0, 12.2], [0.0, -9.3, 15.32], [-4.03, 0.0, 16.59], [-4.03, 0.0, 19.38], [0.0, -9.3, 20.65], [-4.03, 0.0, 23.77], [-2.01, -8.14, 25.04], [-2.01, -8.14, 27.82], [-4.03, 0.0, 29.09], [0.0, -9.3, 32.21], [-4.03, -0.01, 33.32], [-1.99, -9.94, 36.02], [-0.68, -8.01, 37.3], [-6.03, -10.45, 6.87], [-6.03, -8.13, 8.14], [-6.04, -8.14, 10.93], [0.0, 0.0, 12.2], [-4.03, -9.3, 15.32], [0.0, 0.0, 16.59], [0.0, 0.0, 19.38], [-4.03, -9.3, 20.65], [0.0, 0.0, 23.77], [-6.04, -8.14, 25.04], [-6.04, -8.14, 27.82], [0.0, 0.0, 29.09], [-4.03, -9.3, 32.21], [-0.0, -0.05, 33.52], [-6.15, -8.3, 35.56], [-3.98, -8.82, 37.37], [-3.75, -4.29, 50.77], [0.22, -2.23, 50.41], [-1.23, -5.15, 50.11], [-4.75, -1.71, 50.04], [-6.22, -4.58, 49.67], [-2.28, -2.67, 49.53], [0.29, -6.3, 48.16], [-3.74, -4.38, 47.93], [-6.27, -2.02, 47.61], [-0.69, -3.77, 47.49], [-3.2, -1.45, 47.16], [-6.25, -4.73, 46.89], [-4.72, -3.16, 45.61], [0.3, -6.45, 45.38], [-2.21, -4.09, 45.04], [-4.69, -5.86, 44.9], [-7.2, -3.51, 44.57], [-3.2, -1.57, 44.34], [-0.66, -5.24, 43.06], [-4.71, -3.29, 42.82], [-6.22, -6.17, 42.43], [-1.64, -2.71, 42.34], [-3.14, -5.57, 42.01], [-7.18, -3.65, 41.75], [-5.63, -2.02, 40.47], [-0.67, -5.36, 40.34], [-3.17, -2.98, 39.88], [-5.72, -4.73, 39.68], [0.01, -2.38, 39.48], [-3.18, -5.68, 39.25], [-2.75, -9.52, 50.77], [1.23, -7.46, 50.41], [-0.22, -10.38, 50.11], [-3.74, -6.94, 50.04], [-5.22, -9.81, 49.67], [-1.27, -7.9, 49.53], [-0.72, -1.07, 48.16], [-2.73, -9.61, 47.93], [-5.26, -7.25, 47.61], [0.31, -9.0, 47.49], [-2.2, -6.68, 47.16], [-5.24, -9.96, 46.89], [-3.71, -8.39, 45.61], [-0.71, -1.22, 45.38], [-1.21, -9.32, 45.04], [-5.7, -0.63, 44.9], [-6.2, -8.74, 44.57], [-2.19, -6.8, 44.34], [-1.67, 0.0, 43.11], [-3.7, -8.51, 42.8], [-7.23, -0.93, 42.44], [-0.64, -7.94, 42.28], [-4.18, -0.37, 42.09], [-6.17, -8.86, 41.77], [-4.64, -7.28, 40.46], [-1.74, -0.13, 40.46], [-2.14, -8.16, 39.67], [-4.64, -9.95, 39.76], [0.96, -7.72, 39.42], [-4.15, -0.43, 39.32]], "largest_force_eV_per_A": 0.042}, "notes_on_the_results": {"warnings": ["The joined cell has rearranged, moving an atom of Se in InSe by 2.4 Å, and another search could end elsewhere.", "The crystals have begun to react or mix, and the values include that. These atoms have lost at least half of their shortest bonds to their own crystal, and are bonded to the other: 1 Se of InSe (from In to Hf)."]}, "run_times": ["structure search with the learned potential PET-MAD and D3 (156 atoms): 430 s on 16 vCPUs (AMD EPYC).", "r²SCAN+rVV10 potentials and edges of a bulk crystal in our DFT code (8 atoms): 7 s on 16 vCPUs (AMD EPYC).", "HSE06 band edges of a bulk crystal in our DFT code (8 atoms): 10 s on 16 vCPUs (AMD EPYC).", "r²SCAN+rVV10 relaxation of a slab in our DFT code, 3 runs (60 to 156 atoms): 74 to 1,007 s each on 16 vCPUs (Intel Xeon).", "r²SCAN+rVV10 single point of a slab in our DFT code (156 atoms): 465 s on 60 vCPUs (AMD EPYC).", "r²SCAN+rVV10 single point of a slab in our DFT code, 2 runs (60 to 96 atoms): 65 to 440 s each on 16 vCPUs (AMD EPYC, Intel Xeon)."]}